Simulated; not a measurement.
{"property": "how strain changes a point defect's energies", "host": "bixbyite In2O3", "formula": "In2O3", "defect": "Mg on a site of In paired with Sn on a site of In", "symbol": "Mg_In–Sn_In", "method": "Plane-wave PAW DFT, in a supercell of 160 sites with one k-point away from Γ, Gaussian smearing of 0.01 eV and no symmetry, at 0 K and without vibrations, dispersion or spin–orbit coupling. Each charge starts from its own lowest site, structure and spin, which a search of many sites, rebonded shapes and random moves had found in r²SCAN and HSE06, without strain and with an older build. HSE06 relaxed the atoms to 0.005 eV/Å without strain, and to 0.01 at each strain of the series. DD-r²SCAN and r²SCAN each moved the atoms again, without strain. Each method has its own lattice and elastic constants, and its cutoff's middle is 510 eV in HSE06, 570 eV in DD-r²SCAN and 570 eV in r²SCAN. DD-r²SCAN is a dielectric-dependent global hybrid on r²SCAN, whose 23.2% of exact exchange is the inverse of r²SCAN's optical permittivity. Each relaxed cell was searched for lower electronic states, with an open shell's net spin held. A strained one starts from the unstrained structure and magnetic order, so another form may come lower under strain. Dipoles come from the stress less the perfect supercell's, averaged over the defect's own symmetry. Charged formation energies have Kumagai and Oba's correction, with r²SCAN's static permittivity and its slope in the strain. Their dipoles take the band edge's own slope, in place of the program's estimated offset.", "known_error": "Against measurements, and as a share of their mean size, HSE06 missed the volumes of 12 dopants in Si, Ge, GaAs and diamond by 20% on average, the pressure shifts of 16 levels in Si, Ge, GaAs and InP by 19%, and the traceless dipoles of 6 defects in Si and diamond by 26%, with every clear sign right. Most of those levels' shifts are largely the band's own. No other host was checked, and so no oxide or nitride.", "definitions": "Strain and stress are positive in tension. The conventional cell's a lies along x and its b in the plane of x and y, and tensors are listed as xx, yy, zz, yz, xz and xy. The elastic dipole is minus the formation energy's slope in the strain, with the atoms' chemical potentials fixed. The relaxation volume is that energy's slope in the pressure, where 1 Å³ is 6.24 meV/GPa. It's the crystal's change of volume at a fixed number of sites. An atom's listed neighbours are only its nearest, and may leave out bonds that are over about a tenth longer. A charged defect's values depend on where its electrons go, and have the Fermi level tied to the valence band's top unless they name the conduction band. Where a strain splits either edge, dipoles and slopes take its mean, while the series takes the highest valence state and the lowest conduction one. Under biaxial strain the crystal is a film on the named plane with a free face, and under uniaxial stress a bar along the named direction with free sides, both by linear elasticity. Slopes are for the printed orientation under each equivalent plane or direction. The series takes at each sign the one that lowers the energy most, as if the defect could turn. Each charge is oriented and turned by itself, so the difference of two charges' printed slopes needn't be a level's. The values hold only for the printed form and its copies under the host's symmetry. Any form on an unlike site or along an unlike bond wasn't strained, though it can lie close in energy and have slopes of the other sign.", "notes": ["All the methods share a supercell and k-point that needn't have the host's symmetry. Where an unpaired electron has nearly equal orbitals to choose from, that can pick one or turn the dipole."], "host_crystal": {"space_group": "Ia-3", "a_b_c_Å": {"HSE06": [10.139, 10.139, 10.139], "DD-r²SCAN": [10.079, 10.079, 10.079], "r²SCAN": [10.157, 10.157, 10.157]}, "volume_per_atom_Å3": {"HSE06": 13.03, "DD-r²SCAN": 12.8, "r²SCAN": 13.1}, "bulk_modulus_GPa": {"HSE06": 171, "DD-r²SCAN": 186, "r²SCAN": 169}, "elastic_constants_in_HSE06_GPa": {"C11": 260, "C12": 127, "C44": 67}, "band_gap_eV": {"HSE06": 2.64, "DD-r²SCAN": 3.67, "r²SCAN": 1.67}, "gap_under_pressure_meV_per_GPa": {"HSE06": 37.1, "DD-r²SCAN": 35.6, "r²SCAN": 33.7}, "dipole_to_add_per_unit_charge_for_the_conduction_band_in_HSE06_eV": [6.3, 6.3, 6.3, 0.0, 0.0, 0.0]}, "states": [{"charge": 1, "net_spin_μB": 1, "structure_in_HSE06": {"point_group_within_0.04_Å": "1", "in_words": "One Sn has 6 O at 2.06 to 2.10 Å, and lies on a site of In, which in the perfect crystal has 6 neighbours at a mean 2.18 Å. One Mg has 6 O at 2.08 to 2.24 Å, and lies on a site of In, which in the perfect crystal has 6 neighbours at a mean 2.19 Å. The host's other largest moves are O by 0.31 Å. The largest moments, in μB, are 0.71 on O and 0.16 on O.", "nearest_atoms_Å": ["Sn -0.03 -1.04 -1.25", "Mg 0.03 1.04 1.25", "O -1.32 0.30 -0.37", "O 1.33 -0.15 0.04", "O -0.91 -2.36 0.10", "O -0.81 2.74 2.12", "O 0.89 2.66 0.25", "O 0.87 0.25 -2.63", "O -1.38 -1.95 -2.57", "O 1.28 -2.41 -2.15", "O 1.33 0.36 2.79", "O -1.42 0.01 2.43"]}, "Bader_charges_and_volumes_in_HSE06": "Sn +2.56 e and 10.3 Å³; Mg +1.76 e and 4.9 Å³; the perfect host's In +1.97 e and 12.1 Å³; the perfect host's O -1.32 e and 13.6 Å³", "elastic_dipole_eV": {"HSE06": [-7.4, -4.0, -7.3, -1.5, 2.0, -0.1], "DD-r²SCAN": [-7.2, -4.5, -7.1, -1.5, 1.6, 0.0], "r²SCAN": [-8.0, -4.7, -8.1, -0.8, 2.3, -0.5]}, "relaxation_volume_Å3": {"HSE06": -5.8, "DD-r²SCAN": -5.4, "r²SCAN": -6.6}, "relaxation_volume_with_the_Fermi_level_at_the_conduction_band_Å3": {"HSE06": 0.1, "DD-r²SCAN": 0.3, "r²SCAN": -1.2}, "slopes_of_the_formation_energy": {"meV_per_%_of_biaxial_strain": {"(0 0 1)": {"HSE06": 42, "DD-r²SCAN": 45, "r²SCAN": 46}, "(0 1 0)": {"HSE06": 107, "DD-r²SCAN": 97, "r²SCAN": 114}, "(1 0 0)": {"HSE06": 41, "DD-r²SCAN": 43, "r²SCAN": 47}}, "meV_per_%_of_strain_under_uniaxial_stress": {"[1 1 0]": {"HSE06": 15, "DD-r²SCAN": 15, "r²SCAN": 22}, "[1 -1 0]": {"HSE06": 13, "DD-r²SCAN": 16, "r²SCAN": 10}, "[1 0 -1]": {"HSE06": 62, "DD-r²SCAN": 55, "r²SCAN": 70}, "[1 0 1]": {"HSE06": 10, "DD-r²SCAN": 12, "r²SCAN": 8}, "[0 1 -1]": {"HSE06": -6, "DD-r²SCAN": -4, "r²SCAN": 5}, "[0 1 1]": {"HSE06": 34, "DD-r²SCAN": 34, "r²SCAN": 27}}}}, {"charge": 0, "net_spin_μB": 0, "structure_in_HSE06": {"point_group_within_0.1_Å": "1", "in_words": "One Sn has 6 O at 2.06 to 2.11 Å, and lies on a site of In, which in the perfect crystal has 6 neighbours at a mean 2.18 Å. One Mg has 6 O at 2.08 to 2.31 Å, and lies on a site of In, which in the perfect crystal has 6 neighbours at a mean 2.19 Å.", "nearest_atoms_Å": ["Sn -0.01 -1.09 -1.27", "Mg 0.01 1.09 1.27", "O 1.35 -0.23 0.00", "O -1.31 0.24 -0.41", "O -0.95 2.60 2.33", "O -0.89 -2.43 0.06", "O 0.96 2.56 0.14", "O 0.88 0.18 -2.67", "O -1.36 -2.01 -2.60", "O 1.30 -2.48 -2.18", "O 1.34 0.31 2.76", "O -1.39 -0.14 2.39"]}, "Bader_charges_and_volumes_in_HSE06": "Sn +2.55 e and 10.3 Å³; Mg +1.76 e and 5.1 Å³", "elastic_dipole_eV": {"HSE06": [-7.0, -6.9, -7.0, -0.4, 1.1, -0.6], "DD-r²SCAN": [-7.5, -7.4, -7.5, -0.3, 1.2, -0.6], "r²SCAN": [-7.1, -7.1, -7.1, -0.4, 1.1, -0.5]}, "relaxation_volume_Å3": {"HSE06": -6.5, "DD-r²SCAN": -6.4, "r²SCAN": -6.7}, "slopes_of_the_formation_energy": {"meV_per_%_of_biaxial_strain": {"(0 0 1), (1 0 0)": {"HSE06": 71, "DD-r²SCAN": 73, "r²SCAN": 71}, "(0 1 0)": {"HSE06": 72, "DD-r²SCAN": 75, "r²SCAN": 71}}, "meV_per_%_of_strain_under_uniaxial_stress": {"[1 1 0]": {"HSE06": 32, "DD-r²SCAN": 32, "r²SCAN": 31}, "[1 -1 0]": {"HSE06": 16, "DD-r²SCAN": 18, "r²SCAN": 17}, "[1 0 -1]": {"HSE06": 39, "DD-r²SCAN": 41, "r²SCAN": 38}, "[1 0 1]": {"HSE06": 10, "DD-r²SCAN": 10, "r²SCAN": 10}, "[0 1 -1]": {"HSE06": 19, "DD-r²SCAN": 21, "r²SCAN": 19}, "[0 1 1]": {"HSE06": 30, "DD-r²SCAN": 30, "r²SCAN": 29}}}}], "levels": [{"transition": "(+1/0)", "notes": ["In r²SCAN it lies outside the gap."], "above_the_valence_band_eV": {"HSE06": 0.51, "DD-r²SCAN": 1.01, "r²SCAN": -0.03}, "growth_of_its_distance_from_the_valence_band_meV_per_GPa": {"HSE06": -4, "DD-r²SCAN": -7, "r²SCAN": -1}, "growth_of_its_distance_from_the_conduction_band_meV_per_GPa": {"HSE06": 42, "DD-r²SCAN": 42, "r²SCAN": 35}}], "agreement_of_the_methods": "Each of the defect's volumes and slopes has 3 methods. Of the 21 that aren't close to zero, they differ on the sign of 1 (the volume of the charge +1 at the conduction band), and their range is a median 13% of the largest size. They agree on the order of the charges' volumes.", "series_in_HSE06": {"hydrostatic_pressure": {"volume_change_%": [-1.5, 0.0, 1.5], "pressure_GPa": [2.66, 0.0, -2.47], "band_gap_eV": [2.734, 2.637, 2.543], "charge_+1": {"change_in_formation_energy_meV": [-100, 0, 88], "the_same_at_the_conduction_band_meV": [-3, 0, -6], "mean_distance_from_Sn_to_its_6_nearest_O_Å": [2.075, 2.083, 2.091], "mean_distance_from_Mg_to_its_6_nearest_O_Å": [2.12, 2.136, 2.151]}, "charge_0": {"change_in_formation_energy_meV": [-109, 0, 100], "mean_distance_from_Sn_to_its_6_nearest_O_Å": [2.075, 2.083, 2.091], "mean_distance_from_Mg_to_its_6_nearest_O_Å": [2.161, 2.177, 2.193]}, "(+1/0)_above_the_valence_band_eV": [0.501, 0.51, 0.522]}, "biaxial_strain_on_(0 0 1)_unless_another_is_named": {"strain_%": [-2.0, -1.0, 0.0, 1.0, 2.0], "stress_GPa": [-5.54, -2.7, 0.0, 2.56, 4.99], "volume_change_per_unit_strain": 1.02, "band_gap_eV": [2.72, 2.685, 2.637, 2.558, 2.467], "rise_of_the_valence_top_beyond_its_mean_slope_meV": [38, 15, 0, 13, 33], "charge_+1": {"plane": ["(0 1 0)", "(0 1 0)", null, "(1 0 0)", "(1 0 0)"], "change_in_formation_energy_meV": [-220, -105, 0, 51, 102], "the_same_at_the_conduction_band_meV": [-137, -58, 0, -29, -68], "mean_distance_from_Sn_to_its_6_nearest_O_Å": [2.073, 2.078, 2.083, 2.088, 2.094], "mean_distance_from_Mg_to_its_6_nearest_O_Å": [2.118, 2.126, 2.136, 2.148, 2.16]}, "charge_0": {"plane": ["(0 1 0)", "(0 1 0)", null, "(0 0 1)", "(0 0 1)"], "change_in_formation_energy_meV": [-148, -73, 0, 69, 134], "mean_distance_from_Sn_to_its_6_nearest_O_Å": [2.073, 2.078, 2.083, 2.089, 2.095], "mean_distance_from_Mg_to_its_6_nearest_O_Å": [2.156, 2.167, 2.177, 2.187, 2.198]}, "(+1/0)_above_the_valence_band_eV": [0.582, 0.542, 0.51, 0.529, 0.542]}, "uniaxial_stress_along_[1 1 0]_unless_another_is_named": {"strain_%": [-1.0, 0.0, 1.0], "stress_GPa": [-1.81, 0.0, 1.74], "volume_change_per_unit_strain": 0.35, "band_gap_eV": [2.654, 2.637, 2.612], "rise_of_the_valence_top_beyond_its_mean_slope_meV": [5, 0, 3], "charge_+1": {"direction": ["[1 0 -1]", null, "[0 1 -1]"], "change_in_formation_energy_meV": [-65, 0, -4], "the_same_at_the_conduction_band_meV": [-48, 0, -30], "mean_distance_from_Sn_to_its_6_nearest_O_Å": [2.081, 2.083, 2.085], "mean_distance_from_Mg_to_its_6_nearest_O_Å": [2.132, 2.136, 2.139]}, "charge_0": {"direction": ["[1 0 -1]", null, "[1 0 1]"], "change_in_formation_energy_meV": [-40, 0, 9], "mean_distance_from_Sn_to_its_6_nearest_O_Å": [2.081, 2.083, 2.085], "mean_distance_from_Mg_to_its_6_nearest_O_Å": [2.172, 2.177, 2.179]}, "(+1/0)_above_the_valence_band_eV": [0.535, 0.51, 0.524]}}, "run_times": ["HSE06 relaxation and search for lower states of the perfect supercell, in the DFT code (160 atoms): 33 s on one H200.", "HSE06 relaxation and search for lower states, in the DFT code, 2 runs (160 atoms): 35 to 41 s each on one H100.", "HSE06 relaxations and searches for lower states under strain of the perfect supercell, in the DFT code (160 atoms): 53 s on one H100.", "HSE06 relaxations and searches for lower states under strain of the perfect supercell, in the DFT code, 6 runs (160 atoms): 51 to 116 s each on one H200.", "HSE06 relaxations and searches for lower states under strain, in the DFT code, 2 runs (160 atoms): 228 to 308 s each on one H100.", "DD-r²SCAN relaxation and search for lower states of the perfect supercell, in the DFT code (160 atoms): 50 s on one H100.", "DD-r²SCAN relaxation and search for lower states, in the DFT code, 2 runs (160 atoms): 48 to 85 s each on one H100.", "r²SCAN relaxation and search for lower states of the perfect supercell, in the DFT code (160 atoms): 91 s on 16 vCPUs (AMD EPYC).", "r²SCAN relaxation and search for lower states, in the DFT code, 2 runs (160 atoms): 127 to 341 s each on 16 vCPUs (Intel Xeon 6975P-C)."]}